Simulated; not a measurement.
{"formula": "CaAu2Br8", "space_group": "I422", "property": "Bader charges", "method": {"name": "r²SCAN+rVV10, with Bader's analysis of the density", "program": "our DFT code", "known_error": "In our tests on over 100 crystals, our DFT code's and VASP's mean charges of an element differed by 0.01 e in the median, and by about 0.3 e at most, in perchlorates, where our DFT code's match a calculation with all the electrons."}, "notes": ["A Bader charge is not an oxidation state: in a salt it's usually smaller, and in an alloy it also counts how the atoms share the space.", "Our own script averages the atoms' charges, and gives any maximum of the density on a bond between two like atoms of a non-metal or metalloid to those atoms.", "The values leave out spin–orbit coupling."], "caution": "The crystal's structure or ground state is in some doubt; see the notes after the results.", "structure": {"cell": {"a": 7.157, "c": 12.714}, "sites": [["Ca", "2a", 0, 0, 0], ["Au", "4d", 0, 0.5, 0.25], ["Br", "16k", 0.1794, 0.3274, 0.8836]], "relaxed_in": "r²SCAN+rVV10", "starting_structure": "a guess, made by putting other elements into a structure that a learned potential had relaxed, and scaling its cell"}, "values": {"mean_charges_e": {"Ca": 1.59, "Au": 0.56, "Br": -0.34}, "mean_basin_volumes_Å3": {"Ca": 14.3, "Au": 21.4, "Br": 32.6}}, "ground_state": {"method": "r²SCAN+rVV10", "program": "our DFT code", "energy_above_hull_meV_per_atom": 27, "magnetic_order": "none"}, "notes_on_the_results": {"notes": ["The basins leave out 2% of the cell, where the density is under 0.001 electrons per bohr³.", "The remaining notes are on the crystal's structure and ground state.", "In our tests on compounds of Rh, Ir, Pd, Pt or Au with oxygen or a halogen, so narrow a gap in r²SCAN+rVV10 was typically 45 to 65% narrower than HSE06's, which may itself be too wide."]}, "run_times": {"this_property": ["Our DFT code, r²SCAN+rVV10 single point with Bader charges (11 atoms, 147 k-points): 35 s on 4 vCPUs (Intel Xeon)."]}}